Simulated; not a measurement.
{"material": "P6₃/mmc La(0001) on Cmcm BaPdS₂(110)", "family": "metals on semiconductors and insulators", "design": {"substrate": "BaPdS2", "film": "La", "fit": 1}, "method": "One abrupt interface between two stoichiometric slabs in vacuum, at 0 K, with the film strained to the substrate. Indices are on the axes of each space group's standard setting. Each crystal was relaxed beforehand in r²SCAN+rVV10 in VASP. The learned potential PET-MAD ranked its faces and endings, and with D3 chose the arrangement, and but for magnetic metals and some other magnets set the film's thinning and inner displacements and each slab's far face, which DFT holds as they are. r²SCAN+rVV10 in our DFT code (PAW, 480 eV, dipole correction) relaxed up to 6 Å on each side of the interface, and the same atoms of each slab alone, for up to three pairs of endings. The values are those of the pair with the highest work of separation less the cost of its two cuts, which is the potential's less what the bare slabs gain in DFT. Band edges are those of the unstrained bulk crystals in HSE06, plus any spin–orbit shift from r²SCAN in VASP, lined up by the atoms' potentials in each slab's middle, and followed to the interface along any field there.", "check_against_measurements": {"summary": "The barriers were compared with published measurements on 249 pairs, whatever face was measured and with a pair's two barriers related by its measured gap, and were 0.45 eV off for electrons and 0.53 for holes (root mean square), with the largest misses on wide gaps. Their differences between two substrates under one metal beat predicting none, though for electrons only narrowly without the gaps of over 5 eV, but those between two metals on one substrate didn't: they were 0.44 eV off against 0.38, though 70% of those measured at 0.2 eV or more had the right sign. The works were compared with those of 62 pairs, mostly from liquid drops on ceramics or glass and then raised by 28% (the median by which the solid metals' calculated surface energies exceed their liquids' measured surface tensions), and were 0.76 J/m² too high on average, most of all on nitrides, SiC and diamond, and their differences were worse than predicting none (1.04 against 0.54 J/m²). The dipole is unchecked. Where two metals' barriers were calculated to differ by 0.65 eV or more, the measured difference was typically a third of that, so a ranking of metals is the calculation's, and may not hold in real contacts. The 25 electron barriers that were calculated at 0.6 eV or less, with 1.5 eV or more for holes, were 0.5 eV too low on average. About a fifth of the library was added after this comparison: most of its magnets, ordered alloys and semimetals, every crystal of over 24 atoms, and those with Pr, Nd or a noble gas. Eleven electron barriers with those metals, seven of them Cr's, were then 0.77 eV off, or 0.43 without Cr on BN, which was 2.2 eV too low. Three more were stopped unfinished.", "properties": {"electron barrier": {"bar": "missed, with an error in a change of substrate of 0.63 eV, against a bar of 0.40 and 1.31 for predicting no change", "least_change_taken_as_resolved": "0.65 eV"}, "hole barrier": {"bar": "missed, with an error in a change of substrate of 0.80 eV, against a bar of 0.40 and 1.71 for predicting no change", "least_change_taken_as_resolved": "0.8 eV"}}, "failed": {"a barrier's change between two metals on one substrate": "an error of 0.44 eV, against a bar of 0.40 and 0.38 for predicting no change", "work of separation": "an error in a change of 1.04 J/m², against a bar of 0.45 and 0.54 for predicting no change"}}, "known_limit": "Against measurements of liquid metals on crystals with a gap, this method's works of separation did worse than predicting no change. They are those of ideal, clean faces, and can be many times the measured ones, above all on diamond, SiC and nitrides.", "warnings": ["Nothing tests how far the two crystals would react in time, or whether this interface could be grown. Other faces, endings or oxygen contents can give very different values."], "caution": "Some of these results are doubtful; see the notes after them.", "substrate": {"formula": "BaPdS2", "space_group": "Cmcm", "lattice_lengths_A": [6.777, 10.667, 5.605], "face": "(110)", "cells_in_the_ending": 1, "outer_planes_before_relaxing": "BaS, S at 1.2 Å, Pd₂ at 2.0 Å, S at 2.8 Å", "on_the_relaxed_bare_face": "each element's outermost atom lies at a depth of 0.0 Å for S, 0.2 Å for Ba and 1.9 Å for Pd", "hse06_gap_eV": 1.2, "r2scan_rvv10_gap_without_spin_orbit_coupling_eV": 0.33, "spin_orbit_coupling_included": true, "bare_ionisation_energy_eV": 4.14, "bare_electron_affinity_eV": 2.94}, "film": {"formula": "La", "space_group": "P6_3/mmc", "lattice_lengths_A": [3.75, 3.75, 11.956], "face": "(0001)", "cells_in_the_ending": 1, "outer_planes_before_relaxing": "La, La at 3.0 Å", "note": "The lattice lengths are the unstrained crystal's, and the bare levels the strained film's.", "bare_work_function_eV": 3.44}, "fit": "6 cells of La(0001) on 2 of BaPdS₂(110), with [1-100] along [1-10], in 70.8 Å² and 88 atoms; the film is strained by −0.4% and −2.7% in the plane and +2.1% along its normal", "values": {"electron_barrier_eV": -0.26, "hole_barrier_eV": 1.46, "work_of_separation_J_per_m2": 3.12, "shortest_distance_across_A": 2.68, "interface_dipole_eV": 0.77}, "standard_errors": {"electron_barrier_eV": 0.26, "hole_barrier_eV": 0.26, "interface_dipole_eV": 0.26}, "definitions": {"electron_barrier_eV": "The substrate's conduction edge less the Fermi level.", "hole_barrier_eV": "The Fermi level less the substrate's valence edge.", "work_of_separation_J_per_m2": "The energy to part the interface into two relaxed slabs, with the film still strained.", "shortest_distance_across_A": "The shortest distance between an atom of the substrate and one of the film.", "interface_dipole_eV": "How far joining raises the film's levels against the substrate's, from where a common vacuum level puts them.", "standard_errors": "Rough allowances for tied endings, a field in a slab, charge in r²SCAN's bands or a semimetal's gap on the k-mesh. They aren't statistical, and leave out the method's own error."}, "search": ["the learned potential PET-MAD, with D3's dispersion, relaxed 32 placings, and has a work of separation of 3.12 J/m² for this one", "BaPdS₂ ends, before relaxing and in one cell of its face, in BaS, S at 1.2 Å, Pd₂ at 2.0 Å, S at 2.8 Å", "La ends, before relaxing and in one cell of its face, in La, La at 3.0 Å"], "other_endings": [], "bonding": "shortest distance across 2.68 Å (La–Pd, the film's atom first); contacts within 1.17 times their covalent radii and 0.7 Å of both atoms' shortest: La–Pd 9.9 per nm² at 2.68–3.31 Å, La–S 22.6 per nm² at 2.71–3.28 Å", "structure": {"cell_A": [[0.0, 6.319, 0.0], [-11.21, 0.0, 0.0], [0.0, 0.0, 46.08]], "symbols": "Ba S S Pd Pd S S Ba Ba S S Pd Pd S S Ba Ba S S Pd Pd S S Ba Ba S S Pd Pd S S Ba Ba S S Pd Pd S S Ba Ba S S Pd Pd S S Ba Ba S S Pd Pd S S Ba Ba S S Pd Pd S S Ba La La La La La La La La La La La La La La La La La La La La La La La La", "substrate_atoms": 64, "positions_from_the_learned_potential_A": [[-1.4, 1.13, 7.04], [-1.4, 4.35, 6.83], [-4.2, 6.27, 7.86], [-2.81, 4.51, 8.71], [-5.59, 4.5, 8.71], [-1.4, 2.8, 9.58], [-4.2, 4.59, 10.66], [-4.2, 1.38, 10.76], [-1.4, 4.12, 12.47], [-1.4, 0.94, 12.56], [-4.2, 2.68, 13.66], [-2.8, 0.95, 14.47], [-5.6, 0.95, 14.47], [-1.4, 5.54, 15.27], [-4.2, 0.96, 16.37], [-4.2, 4.1, 16.47], [-1.4, 0.49, 18.19], [-1.4, 3.63, 18.28], [-4.2, 5.36, 19.38], [-2.8, 3.63, 20.19], [-5.6, 3.63, 20.19], [-1.4, 1.9, 20.99], [-4.2, 3.64, 22.1], [-4.2, 0.46, 22.19], [-1.36, 3.4, 23.52], [-1.24, 0.04, 24.25], [-3.83, 2.35, 25.67], [-3.95, 1.89, 28.02], [-5.81, 1.03, 25.98], [-0.95, 5.82, 28.42], [-2.81, 2.9, 29.91], [-3.31, 5.33, 26.41], [-7.0, 1.13, 7.04], [-7.01, 4.35, 6.83], [-9.81, 6.27, 7.86], [-8.41, 4.51, 8.71], [-11.2, 4.5, 8.71], [-7.0, 2.8, 9.58], [-9.81, 4.59, 10.66], [-9.81, 1.38, 10.76], [-7.01, 4.12, 12.47], [-7.01, 0.94, 12.56], [-9.81, 2.68, 13.66], [-8.41, 0.95, 14.47], [0.0, 0.95, 14.47], [-7.01, 5.54, 15.27], [-9.81, 0.96, 16.37], [-9.81, 4.1, 16.47], [-7.01, 0.49, 18.19], [-7.01, 3.63, 18.28], [-9.81, 5.36, 19.38], [-8.41, 3.63, 20.19], [0.0, 3.63, 20.19], [-7.01, 1.9, 20.99], [-9.81, 3.64, 22.1], [-9.81, 0.46, 22.19], [-7.1, 3.35, 23.81], [-7.3, 0.12, 24.39], [-10.4, 3.01, 25.81], [-8.54, 3.2, 27.3], [-1.48, 1.92, 26.17], [-6.67, 4.1, 28.36], [-9.21, 1.29, 28.97], [-9.9, 6.16, 26.2], [-4.56, 2.13, 39.25], [-4.56, 4.21, 36.44], [-6.16, 3.23, 33.83], [-5.34, 3.36, 30.77], [-8.3, 2.13, 39.25], [-8.29, 4.21, 36.44], [-9.98, 3.07, 33.29], [-8.49, 3.5, 30.63], [-6.43, 5.29, 39.25], [-6.43, 1.05, 36.44], [-7.89, 0.2, 32.93], [-6.55, 0.64, 28.59], [-0.83, 2.13, 39.25], [-0.82, 4.21, 36.44], [-2.17, 3.03, 32.78], [-0.4, 2.93, 28.48], [-10.17, 5.29, 39.25], [-10.16, 1.05, 36.44], [-0.8, 6.12, 33.68], [-10.6, 6.21, 30.91], [-2.69, 5.29, 39.25], [-2.69, 1.05, 36.44], [-4.52, 6.29, 33.16], [-2.89, 6.23, 30.41]], "relaxed_positions_A": [[-1.4, 1.13, 7.04], [-1.4, 4.35, 6.83], [-4.2, 6.27, 7.86], [-2.81, 4.51, 8.71], [-5.59, 4.5, 8.71], [-1.4, 2.8, 9.58], [-4.2, 4.59, 10.66], [-4.2, 1.38, 10.76], [-1.4, 4.12, 12.47], [-1.4, 0.94, 12.56], [-4.2, 2.68, 13.66], [-2.8, 0.95, 14.47], [-5.6, 0.95, 14.47], [-1.4, 5.54, 15.27], [-4.2, 0.96, 16.37], [-4.2, 4.1, 16.47], [-1.4, 0.49, 18.19], [-1.4, 3.63, 18.28], [-4.2, 5.36, 19.38], [-2.8, 3.63, 20.19], [-5.6, 3.63, 20.19], [-1.4, 1.9, 20.99], [-4.2, 3.64, 22.1], [-4.2, 0.46, 22.19], [-1.35, 3.41, 23.53], [-1.28, 0.08, 24.23], [-3.88, 2.4, 25.72], [-4.05, 1.85, 28.09], [-5.78, 1.0, 25.94], [-0.97, 5.78, 28.5], [-2.83, 2.92, 30.03], [-3.29, 5.37, 26.42], [-7.0, 1.13, 7.04], [-7.01, 4.35, 6.83], [-9.81, 6.27, 7.86], [-8.41, 4.51, 8.71], [-11.2, 4.5, 8.71], [-7.0, 2.8, 9.58], [-9.81, 4.59, 10.66], [-9.81, 1.38, 10.76], [-7.01, 4.12, 12.47], [-7.01, 0.94, 12.56], [-9.81, 2.68, 13.66], [-8.41, 0.95, 14.47], [0.0, 0.95, 14.47], [-7.01, 5.54, 15.27], [-9.81, 0.96, 16.37], [-9.81, 4.1, 16.47], [-7.01, 0.49, 18.19], [-7.01, 3.63, 18.28], [-9.81, 5.36, 19.38], [-8.41, 3.63, 20.19], [0.0, 3.63, 20.19], [-7.01, 1.9, 20.99], [-9.81, 3.64, 22.1], [-9.81, 0.46, 22.19], [-7.11, 3.32, 23.87], [-7.34, 0.1, 24.41], [-10.45, 3.01, 25.83], [-8.64, 3.31, 27.35], [-1.55, 2.05, 26.22], [-6.68, 4.01, 28.35], [-9.3, 1.26, 28.93], [-9.99, 6.15, 26.16], [-4.42, 1.92, 39.32], [-4.41, 4.01, 36.51], [-6.18, 2.95, 33.81], [-5.43, 3.23, 30.73], [-8.16, 1.92, 39.32], [-8.15, 4.01, 36.51], [-9.91, 2.99, 33.52], [-8.55, 3.41, 30.63], [-6.29, 5.08, 39.32], [-6.28, 0.85, 36.51], [-7.81, -0.08, 32.99], [-6.66, 0.52, 28.53], [-0.68, 1.92, 39.32], [-0.68, 4.01, 36.51], [-2.11, 2.92, 32.85], [-0.48, 2.85, 28.54], [-10.02, 5.08, 39.32], [-10.02, 0.85, 36.51], [-0.83, 6.06, 33.64], [-10.52, 6.11, 30.94], [-2.55, 5.08, 39.32], [-2.55, 0.85, 36.51], [-4.29, 6.1, 33.55], [-2.98, 6.17, 30.42]], "largest_force_eV_per_A": 0.06}, "notes_on_the_results": {"warnings": ["The Fermi level has reached r²SCAN's own conduction band, whose carriers hold it back, so the barriers are less sure. The edges are read just behind the relaxed atoms.", "A negative barrier's size isn't reliable, since the edges were corrected after the charge had settled, and the k-mesh misses the band's extremum. It means that there is little or no barrier, and that the other is about the gap.", "The joined cell has rearranged, moving an atom of S in BaPdS₂ by 3.9 Å and an atom of La in La by 2.2 Å, and another search could end elsewhere.", "The crystals have begun to react or mix, and the values include that. These atoms have lost at least half of their shortest bonds to their own crystal, and are bonded to the other: 2 Pd of BaPdS₂ (from S to La) and 4 S of BaPdS₂ (from Pd to La).", "Alone, the slab of La has rearranged, moving an atom of La by 2.0 Å. Its bare levels are that slab's, and the work is measured against it.", "In the joined cell, through much of the slab of La, some distances between neighbours have changed by about 0.5 Å beyond any strain, so it may no longer have the structure that is named."]}, "run_times": ["structure search with the learned potential PET-MAD and D3 (88 atoms): 159 s on 16 vCPUs (AMD EPYC).", "r²SCAN+rVV10 potentials and edges of a bulk crystal in our DFT code (8 atoms): 9 s on 16 vCPUs (Intel Xeon).", "HSE06 band edges of a bulk crystal in our DFT code (8 atoms): 12 s on 16 vCPUs (AMD EPYC).", "r²SCAN+rVV10 relaxation of a slab in our DFT code, 2 runs (64 to 88 atoms): 151 to 1,880 s each on 16 vCPUs (Intel Xeon).", "r²SCAN+rVV10 single point of a slab in our DFT code, 2 runs (64 to 88 atoms): 222 to 768 s each on 16 vCPUs (AMD EPYC, Intel Xeon).", "r²SCAN+rVV10 relaxation of a slab in our DFT code (24 atoms): 529 s on 16 vCPUs (Intel Xeon).", "r²SCAN+rVV10 single point of a slab in our DFT code (24 atoms): 74 s on 16 vCPUs (AMD EPYC)."]}